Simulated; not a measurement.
{"series": "Diffusion of the Si interstitial along grain boundaries of NiSi (MnP type)", "what_changes": "the boundary", "about": "These values are gathered from the members' own records, and the series may have further members that aren't given here. A pair of members is compared in the methods that have both. The methods disagree on it if two put it in opposite orders, each by more than any stated margin, and it's otherwise too close to tell if one is within that margin. Signs are counted likewise. A percentage is null where the mean size is within the margin. Agreement between methods doesn't show that they're right.", "quantities": [{"quantity": "migration barrier in the easiest direction, in eV", "methods_and_checks": ["r²SCAN forms and saddles in the DFT code, from a learned potential's search, with the other methods as single points on those structures, scaled to their own lattices. They're at 0 K, with one defect in a small periodic cell. Each migration barrier counts from the lowest state in its own cell, so a boundary that binds the mover can have a higher one than the crystal and still carry more. A migration barrier leaves out the cost of forming the defect. Antisites weren't sought beside a guest, while one of the host's own defects stands for any small group that was found with that atom less or more. Too few measurements could be compared to pass or fail our migration barriers in conducting compounds. The mean error of r²SCAN was 1.56 eV for 3 loosely measured activation energies of guests in films of TiN (205% of their size, with all of ours too high). Such measurements disagree widely, and a film may have open gaps between its grains."], "members": [{"member": "(011) twin boundary", "note": "At the boundary its lowest form is Si on Ni and what that has displaced, which in r²SCAN is 0.41 eV under the lowest listed one with no antisite. In the perfect crystal its lowest form is Si on Ni and what that has displaced, which in r²SCAN is 0.69 eV under the lowest listed one with no antisite. For the Si interstitial, at the boundary: its lowest form has an atom on another element's site, and might come apart.", "r²SCAN": 0.88, "PBEsol": 0.88, "RPBE": 0.74}, {"member": "(101) twin boundary", "note": "In the perfect crystal its lowest form is Si on Ni and what that has displaced, which in r²SCAN is 0.69 eV under the lowest listed one with no antisite.", "r²SCAN": 0.23, "PBEsol": 0.21, "RPBE": 0.19}, {"member": "(110) twin boundary", "note": "At the boundary its lowest form is Si on Ni and what that has displaced, which in r²SCAN is 0.55 eV under the lowest listed one with no antisite. In the perfect crystal its lowest form is Si on Ni and what that has displaced, which in r²SCAN is 0.69 eV under the lowest listed one with no antisite. For the Si interstitial, at the boundary: its lowest form has an atom on another element's site, and might come apart. For the Si interstitial, at the boundary: its route along [1-10] passes a form with an atom on another element's site, and such routes weren't sought systematically. For the Si interstitial, at the boundary: its highest hop along [1-10] moves 5 atoms at once, by 7.4 Å in all, in a cell only 8.3 Å wide, so its barrier may depend on that width.", "r²SCAN": 1.2, "PBEsol": 1.16, "RPBE": 0.96}, {"member": "(111) twin boundary", "note": "In the perfect crystal its lowest form is Si on Ni and what that has displaced, which in r²SCAN is 0.69 eV under the lowest listed one with no antisite.", "r²SCAN": 1.61, "PBEsol": 1.68, "RPBE": 1.48}], "agreement": {"margin": 0.05, "all methods": {"on_each_member's_sign": {"agree": 4, "disagree": 0}, "on_each_pair's_order": {"agree": 6, "disagree": 0}}, "PBEsol against r²SCAN": {"on_each_member's_sign": {"agree": 4, "disagree": 0}, "on_each_pair's_order": {"agree": 6, "disagree": 0}, "mean_difference": 0.0025, "mean_absolute_difference_as_percent_of_the_mean_size": 3.3, "mean_absolute_difference_in_changes_between_members_as_percent_of_their_mean_size": 7.8}, "RPBE against r²SCAN": {"on_each_member's_sign": {"agree": 4, "disagree": 0}, "on_each_pair's_order": {"agree": 6, "disagree": 0}, "mean_difference": -0.138, "mean_absolute_difference_as_percent_of_the_mean_size": 14.0, "mean_absolute_difference_in_changes_between_members_as_percent_of_their_mean_size": 13.7}}}, {"quantity": "segregation energy of the lowest state, in eV (negative where it's bound)", "methods_and_checks": ["r²SCAN forms and saddles in the DFT code, from a learned potential's search, with the other methods as single points on those structures, scaled to their own lattices. They're at 0 K, with one defect in a small periodic cell. Each migration barrier counts from the lowest state in its own cell, so a boundary that binds the mover can have a higher one than the crystal and still carry more. A migration barrier leaves out the cost of forming the defect. Antisites weren't sought beside a guest, while one of the host's own defects stands for any small group that was found with that atom less or more. Too few measurements could be compared to pass or fail our migration barriers in conducting compounds. The mean error of r²SCAN was 1.56 eV for 3 loosely measured activation energies of guests in films of TiN (205% of their size, with all of ours too high). Such measurements disagree widely, and a film may have open gaps between its grains."], "members": [{"member": "(011) twin boundary", "note": "At the boundary its lowest form is Si on Ni and what that has displaced, which in r²SCAN is 0.41 eV under the lowest listed one with no antisite. In the perfect crystal its lowest form is Si on Ni and what that has displaced, which in r²SCAN is 0.69 eV under the lowest listed one with no antisite. For the Si interstitial, at the boundary: its lowest form has an atom on another element's site, and might come apart. For the Si interstitial, in the perfect crystal: its lowest form has an atom on another element's site, and might come apart. ", "r²SCAN": -0.52, "PBEsol": -0.49, "RPBE": -0.41}, {"member": "(101) twin boundary", "note": "In the perfect crystal its lowest form is Si on Ni and what that has displaced, which in r²SCAN is 0.69 eV under the lowest listed one with no antisite. For the Si interstitial, in the perfect crystal: its lowest form has an atom on another element's site, and might come apart.", "r²SCAN": -2.97, "PBEsol": -3.03, "RPBE": -2.63}, {"member": "(110) twin boundary", "note": "At the boundary its lowest form is Si on Ni and what that has displaced, which in r²SCAN is 0.55 eV under the lowest listed one with no antisite. In the perfect crystal its lowest form is Si on Ni and what that has displaced, which in r²SCAN is 0.69 eV under the lowest listed one with no antisite. For the Si interstitial, at the boundary: its lowest form has an atom on another element's site, and might come apart. For the Si interstitial, at the boundary: its route along [1-10] passes a form with an atom on another element's site, and such routes weren't sought systematically. For the Si interstitial, at the boundary: its highest hop along [1-10] moves 5 atoms at once, by 7.4 Å in all, in a cell only 8.3 Å wide, so its barrier may depend on that width. For the Si interstitial, in the perfect crystal: its lowest form has an atom on another element's site, and might come apart. ", "r²SCAN": -0.63, "PBEsol": -0.56, "RPBE": -0.51}, {"member": "(111) twin boundary", "note": "In the perfect crystal its lowest form is Si on Ni and what that has displaced, which in r²SCAN is 0.69 eV under the lowest listed one with no antisite. For the Si interstitial, in the perfect crystal: its lowest form has an atom on another element's site, and might come apart.", "r²SCAN": -2.01, "PBEsol": -2.04, "RPBE": -1.74}], "agreement": {"margin": 0.05, "all methods": {"on_each_member's_sign": {"agree": 4, "disagree": 0}, "on_each_pair's_order": {"agree": 6, "disagree": 0}}, "PBEsol against r²SCAN": {"on_each_member's_sign": {"agree": 4, "disagree": 0}, "on_each_pair's_order": {"agree": 6, "disagree": 0}, "mean_difference": 0.0025, "mean_absolute_difference_as_percent_of_the_mean_size": 3.1, "mean_absolute_difference_in_changes_between_members_as_percent_of_their_mean_size": 5.2}, "RPBE against r²SCAN": {"on_each_member's_sign": {"agree": 4, "disagree": 0}, "on_each_pair's_order": {"agree": 6, "disagree": 0}, "mean_difference": 0.21, "mean_absolute_difference_as_percent_of_the_mean_size": 13.7, "mean_absolute_difference_in_changes_between_members_as_percent_of_their_mean_size": 9.6}}}, {"quantity": "migration barrier in the easiest direction less the perfect crystal's, in eV", "methods_and_checks": ["r²SCAN forms and saddles in the DFT code, from a learned potential's search, with the other methods as single points on those structures, scaled to their own lattices. They're at 0 K, with one defect in a small periodic cell. Each migration barrier counts from the lowest state in its own cell, so a boundary that binds the mover can have a higher one than the crystal and still carry more. A migration barrier leaves out the cost of forming the defect. Antisites weren't sought beside a guest, while one of the host's own defects stands for any small group that was found with that atom less or more. Too few measurements could be compared to pass or fail our migration barriers in conducting compounds. The mean error of r²SCAN was 1.56 eV for 3 loosely measured activation energies of guests in films of TiN (205% of their size, with all of ours too high). Such measurements disagree widely, and a film may have open gaps between its grains."], "members": [{"member": "(011) twin boundary", "note": "At the boundary its lowest form is Si on Ni and what that has displaced, which in r²SCAN is 0.41 eV under the lowest listed one with no antisite. In the perfect crystal its lowest form is Si on Ni and what that has displaced, which in r²SCAN is 0.69 eV under the lowest listed one with no antisite. For the Si interstitial, at the boundary: its lowest form has an atom on another element's site, and might come apart. For the Si interstitial, in the perfect crystal: its lowest form has an atom on another element's site, and might come apart. ", "r²SCAN": -0.27, "PBEsol": -0.25, "RPBE": -0.31}, {"member": "(101) twin boundary", "note": "In the perfect crystal its lowest form is Si on Ni and what that has displaced, which in r²SCAN is 0.69 eV under the lowest listed one with no antisite. For the Si interstitial, in the perfect crystal: its lowest form has an atom on another element's site, and might come apart.", "r²SCAN": -0.91, "PBEsol": -0.93, "RPBE": -0.86}, {"member": "(110) twin boundary", "note": "At the boundary its lowest form is Si on Ni and what that has displaced, which in r²SCAN is 0.55 eV under the lowest listed one with no antisite. In the perfect crystal its lowest form is Si on Ni and what that has displaced, which in r²SCAN is 0.69 eV under the lowest listed one with no antisite. For the Si interstitial, at the boundary: its lowest form has an atom on another element's site, and might come apart. For the Si interstitial, at the boundary: its route along [1-10] passes a form with an atom on another element's site, and such routes weren't sought systematically. For the Si interstitial, at the boundary: its highest hop along [1-10] moves 5 atoms at once, by 7.4 Å in all, in a cell only 8.3 Å wide, so its barrier may depend on that width. For the Si interstitial, in the perfect crystal: its lowest form has an atom on another element's site, and might come apart. ", "r²SCAN": 0.05, "PBEsol": 0.02, "RPBE": -0.09}, {"member": "(111) twin boundary", "note": "In the perfect crystal its lowest form is Si on Ni and what that has displaced, which in r²SCAN is 0.69 eV under the lowest listed one with no antisite. For the Si interstitial, in the perfect crystal: its lowest form has an atom on another element's site, and might come apart.", "r²SCAN": 0.46, "PBEsol": 0.55, "RPBE": 0.43}], "agreement": {"margin": 0.05, "all methods": {"on_each_member's_sign": {"agree": 3, "disagree": 0, "too_close_to_tell": 1}, "on_each_pair's_order": {"agree": 6, "disagree": 0}}, "PBEsol against r²SCAN": {"on_each_member's_sign": {"agree": 3, "disagree": 0, "too_close_to_tell": 1}, "on_each_pair's_order": {"agree": 6, "disagree": 0}, "mean_difference": 0.015, "mean_absolute_difference_as_percent_of_the_mean_size": 9.5, "mean_absolute_difference_in_changes_between_members_as_percent_of_their_mean_size": 9.0}, "RPBE against r²SCAN": {"on_each_member's_sign": {"agree": 3, "disagree": 0, "too_close_to_tell": 1}, "on_each_pair's_order": {"agree": 6, "disagree": 0}, "mean_difference": -0.04, "mean_absolute_difference_as_percent_of_the_mean_size": 15.4, "mean_absolute_difference_in_changes_between_members_as_percent_of_their_mean_size": 13.1}}}, {"quantity": "activation energy of that mover's dilute flux in the easiest direction less the perfect crystal's, in eV (with the segregation energy counted)", "methods_and_checks": ["r²SCAN forms and saddles in the DFT code, from a learned potential's search, with the other methods as single points on those structures, scaled to their own lattices. They're at 0 K, with one defect in a small periodic cell. Each migration barrier counts from the lowest state in its own cell, so a boundary that binds the mover can have a higher one than the crystal and still carry more. A migration barrier leaves out the cost of forming the defect. Antisites weren't sought beside a guest, while one of the host's own defects stands for any small group that was found with that atom less or more. Too few measurements could be compared to pass or fail our migration barriers in conducting compounds. The mean error of r²SCAN was 1.56 eV for 3 loosely measured activation energies of guests in films of TiN (205% of their size, with all of ours too high). Such measurements disagree widely, and a film may have open gaps between its grains."], "members": [{"member": "(011) twin boundary", "note": "At the boundary its lowest form is Si on Ni and what that has displaced, which in r²SCAN is 0.41 eV under the lowest listed one with no antisite. In the perfect crystal its lowest form is Si on Ni and what that has displaced, which in r²SCAN is 0.69 eV under the lowest listed one with no antisite. For the Si interstitial, at the boundary: its lowest form has an atom on another element's site, and might come apart. For the Si interstitial, in the perfect crystal: its lowest form has an atom on another element's site, and might come apart. ", "r²SCAN": -0.79, "PBEsol": -0.75, "RPBE": -0.72}, {"member": "(101) twin boundary", "note": "In the perfect crystal its lowest form is Si on Ni and what that has displaced, which in r²SCAN is 0.69 eV under the lowest listed one with no antisite. For the Si interstitial, in the perfect crystal: its lowest form has an atom on another element's site, and might come apart.", "r²SCAN": -3.88, "PBEsol": -3.95, "RPBE": -3.5}, {"member": "(110) twin boundary", "note": "At the boundary its lowest form is Si on Ni and what that has displaced, which in r²SCAN is 0.55 eV under the lowest listed one with no antisite. In the perfect crystal its lowest form is Si on Ni and what that has displaced, which in r²SCAN is 0.69 eV under the lowest listed one with no antisite. For the Si interstitial, at the boundary: its lowest form has an atom on another element's site, and might come apart. For the Si interstitial, at the boundary: its route along [1-10] passes a form with an atom on another element's site, and such routes weren't sought systematically. For the Si interstitial, at the boundary: its highest hop along [1-10] moves 5 atoms at once, by 7.4 Å in all, in a cell only 8.3 Å wide, so its barrier may depend on that width. For the Si interstitial, in the perfect crystal: its lowest form has an atom on another element's site, and might come apart. ", "r²SCAN": -0.58, "PBEsol": -0.53, "RPBE": -0.61}, {"member": "(111) twin boundary", "note": "In the perfect crystal its lowest form is Si on Ni and what that has displaced, which in r²SCAN is 0.69 eV under the lowest listed one with no antisite. For the Si interstitial, in the perfect crystal: its lowest form has an atom on another element's site, and might come apart.", "r²SCAN": -1.55, "PBEsol": -1.49, "RPBE": -1.31}], "agreement": {"margin": 0.05, "all methods": {"on_each_member's_sign": {"agree": 4, "disagree": 0}, "on_each_pair's_order": {"agree": 6, "disagree": 0}}, "PBEsol against r²SCAN": {"on_each_member's_sign": {"agree": 4, "disagree": 0}, "on_each_pair's_order": {"agree": 6, "disagree": 0}, "mean_difference": 0.02, "mean_absolute_difference_as_percent_of_the_mean_size": 3.2, "mean_absolute_difference_in_changes_between_members_as_percent_of_their_mean_size": 3.8}, "RPBE against r²SCAN": {"on_each_member's_sign": {"agree": 4, "disagree": 0}, "on_each_pair's_order": {"agree": 6, "disagree": 0}, "mean_difference": 0.165, "mean_absolute_difference_as_percent_of_the_mean_size": 10.6, "mean_absolute_difference_in_changes_between_members_as_percent_of_their_mean_size": 13.1}}}]}